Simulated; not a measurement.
{"series": "Ordered monolayers: R–NH₂ → RNH₂*; bare Cu(110); 3.72 molecules per nm²", "what_changes": "the tail", "about": "These values are gathered from the members' own records, and the series may have further members that aren't given here. A pair of members is compared in the methods that have both. The methods disagree on it if two put it in opposite orders, each by more than any stated margin, and it's otherwise too close to tell if one is within that margin. Signs are counted likewise. A percentage is null where the mean size is within the margin. Agreement between methods doesn't show that they're right.", "quantities": [{"quantity": "the energy of the equation, per molecule, in eV", "methods_and_checks": ["Plane-wave PAW DFT in VASP 6.6.1, at 0 K with no vibrations. rev-vdW-DF2 relaxed the structures, and r²SCAN+rVV10, optB88-vdW and BEEF-vdW are single points on those. This slab is thin: in single points with six more planes, two layers bound about 0.05 eV (2 to 5%) more weakly, and their changes of work function were up to 0.1 eV more negative, which is a third of the smaller. These calculations missed our marks against measured monolayers, as their changes of work function are off by 69 to 87%, mostly too negative, and their energies are unchecked. A second, harder search of 55 random layers found a packing over 0.1 eV lower for 3 of them, by up to 0.3 eV (16%). It moved their changes of work function, which depend strongly on the packing, by about 0.14 eV (12%) on average, and by up to 1.6 eV."], "members": [{"member": "R = butyl", "rev-vdW-DF2": -1.13, "r²SCAN+rVV10": -1.3, "optB88-vdW": -1.27, "BEEF-vdW": -0.72}, {"member": "R = phenyl", "rev-vdW-DF2": -1.04, "r²SCAN+rVV10": -1.23, "optB88-vdW": -1.19, "BEEF-vdW": -0.65}, {"member": "R = octyl", "rev-vdW-DF2": -1.47, "r²SCAN+rVV10": -1.62, "optB88-vdW": -1.73, "BEEF-vdW": -1.06}, {"member": "R = 1H,1H,2H,2H-perfluorodecyl", "rev-vdW-DF2": -1.56, "r²SCAN+rVV10": -1.88, "optB88-vdW": -2.07, "BEEF-vdW": -1.48}, {"member": "R = octadecyl", "rev-vdW-DF2": -2.23, "r²SCAN+rVV10": -2.39, "optB88-vdW": -2.84, "BEEF-vdW": -1.68}], "agreement": {"margin": 0.1, "all methods": {"on_each_member's_sign": {"agree": 5, "disagree": 0}, "on_each_pair's_order": {"agree": 8, "disagree": 0, "too_close_to_tell": 2}}, "r²SCAN+rVV10 against rev-vdW-DF2": {"on_each_member's_sign": {"agree": 5, "disagree": 0}, "on_each_pair's_order": {"agree": 8, "disagree": 0, "too_close_to_tell": 2}, "mean_difference": -0.198, "mean_absolute_difference_as_percent_of_the_mean_size": 13.3, "mean_absolute_difference_in_changes_between_members_as_percent_of_their_mean_size": 13.2}, "optB88-vdW against rev-vdW-DF2": {"on_each_member's_sign": {"agree": 5, "disagree": 0}, "on_each_pair's_order": {"agree": 8, "disagree": 0, "too_close_to_tell": 2}, "mean_difference": -0.334, "mean_absolute_difference_as_percent_of_the_mean_size": 22.5, "mean_absolute_difference_in_changes_between_members_as_percent_of_their_mean_size": 46.3}, "BEEF-vdW against rev-vdW-DF2": {"on_each_member's_sign": {"agree": 5, "disagree": 0}, "on_each_pair's_order": {"agree": 8, "disagree": 0, "too_close_to_tell": 2}, "mean_difference": 0.368, "mean_absolute_difference_as_percent_of_the_mean_size": 24.8, "mean_absolute_difference_in_changes_between_members_as_percent_of_their_mean_size": 34.2}}}, {"quantity": "the change of work function, in eV", "methods_and_checks": ["Plane-wave PAW DFT in VASP 6.6.1, at 0 K with no vibrations. rev-vdW-DF2 relaxed the structures, and r²SCAN+rVV10, optB88-vdW and BEEF-vdW are single points on those. This slab is thin: in single points with six more planes, two layers bound about 0.05 eV (2 to 5%) more weakly, and their changes of work function were up to 0.1 eV more negative, which is a third of the smaller. These calculations missed our marks against measured monolayers, as their changes of work function are off by 69 to 87%, mostly too negative, and their energies are unchecked. A second, harder search of 55 random layers found a packing over 0.1 eV lower for 3 of them, by up to 0.3 eV (16%). It moved their changes of work function, which depend strongly on the packing, by about 0.14 eV (12%) on average, and by up to 1.6 eV."], "members": [{"member": "R = butyl", "rev-vdW-DF2": -2.09, "r²SCAN+rVV10": -2.12, "optB88-vdW": -2.08, "BEEF-vdW": -2.04}, {"member": "R = phenyl", "rev-vdW-DF2": -1.6, "r²SCAN+rVV10": -1.63, "optB88-vdW": -1.63, "BEEF-vdW": -1.52}, {"member": "R = octyl", "rev-vdW-DF2": -2.09, "r²SCAN+rVV10": -2.11, "optB88-vdW": -2.09, "BEEF-vdW": -2.02}, {"member": "R = 1H,1H,2H,2H-perfluorodecyl", "rev-vdW-DF2": -1.16, "r²SCAN+rVV10": -1.2, "optB88-vdW": -1.12, "BEEF-vdW": -1.05}, {"member": "R = octadecyl", "rev-vdW-DF2": -2.23, "r²SCAN+rVV10": -2.27, "optB88-vdW": -2.25, "BEEF-vdW": -2.18}], "agreement": {"margin": 0.3, "all methods": {"on_each_member's_sign": {"agree": 5, "disagree": 0}, "on_each_pair's_order": {"agree": 7, "disagree": 0, "too_close_to_tell": 3}}, "r²SCAN+rVV10 against rev-vdW-DF2": {"on_each_member's_sign": {"agree": 5, "disagree": 0}, "on_each_pair's_order": {"agree": 7, "disagree": 0, "too_close_to_tell": 3}, "mean_difference": -0.032, "mean_absolute_difference_as_percent_of_the_mean_size": 1.7, "mean_absolute_difference_in_changes_between_members_as_percent_of_their_mean_size": 1.9}, "optB88-vdW against rev-vdW-DF2": {"on_each_member's_sign": {"agree": 5, "disagree": 0}, "on_each_pair's_order": {"agree": 7, "disagree": 0, "too_close_to_tell": 3}, "mean_difference": 0.0, "mean_absolute_difference_as_percent_of_the_mean_size": 1.1, "mean_absolute_difference_in_changes_between_members_as_percent_of_their_mean_size": 6.5}, "BEEF-vdW against rev-vdW-DF2": {"on_each_member's_sign": {"agree": 5, "disagree": 0}, "on_each_pair's_order": {"agree": 7, "disagree": 0, "too_close_to_tell": 3}, "mean_difference": 0.072, "mean_absolute_difference_as_percent_of_the_mean_size": 3.9, "mean_absolute_difference_in_changes_between_members_as_percent_of_their_mean_size": 5.7}}}]}